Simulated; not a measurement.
{"material": "Pm-3m YAg(110) on Fm-3m SnF₃(110)", "family": "metals on semiconductors and insulators", "design": {"substrate": "SnF3", "film": "YAg", "fit": 1}, "method": "One abrupt interface between two stoichiometric slabs in vacuum, at 0 K, with the film strained to the substrate. Indices are on the axes of each space group's standard setting. Each crystal was relaxed beforehand in r²SCAN+rVV10 in VASP. The learned potential PET-MAD ranked its faces and endings, and with D3 chose the arrangement, and but for magnetic metals and some other magnets set the film's thinning and inner displacements and each slab's far face, which DFT holds as they are. r²SCAN+rVV10 in our DFT code (PAW, 480 eV, dipole correction) relaxed up to 6 Å on each side of the interface, and the same atoms of each slab alone, for up to three pairs of endings. The values are those of the pair with the highest work of separation less the cost of its two cuts, which is the potential's less what the bare slabs gain in DFT. Band edges are those of the unstrained bulk crystals in HSE06, plus any spin–orbit shift from r²SCAN in VASP, lined up by the atoms' potentials in each slab's middle, and followed to the interface along any field there.", "check_against_measurements": {"summary": "The barriers were compared with published measurements on 249 pairs, whatever face was measured and with a pair's two barriers related by its measured gap, and were 0.45 eV off for electrons and 0.53 for holes (root mean square), with the largest misses on wide gaps. Their differences between two substrates under one metal beat predicting none, though for electrons only narrowly without the gaps of over 5 eV, but those between two metals on one substrate didn't: they were 0.44 eV off against 0.38, though 70% of those measured at 0.2 eV or more had the right sign. The works were compared with those of 62 pairs, mostly from liquid drops on ceramics or glass and then raised by 28% (the median by which the solid metals' calculated surface energies exceed their liquids' measured surface tensions), and were 0.76 J/m² too high on average, most of all on nitrides, SiC and diamond, and their differences were worse than predicting none (1.04 against 0.54 J/m²). The dipole is unchecked. Where two metals' barriers were calculated to differ by 0.65 eV or more, the measured difference was typically a third of that, so a ranking of metals is the calculation's, and may not hold in real contacts. The 25 electron barriers that were calculated at 0.6 eV or less, with 1.5 eV or more for holes, were 0.5 eV too low on average. About a fifth of the library was added after this comparison: most of its magnets, ordered alloys and semimetals, every crystal of over 24 atoms, and those with Pr, Nd or a noble gas. Eleven electron barriers with those metals, seven of them Cr's, were then 0.77 eV off, or 0.43 without Cr on BN, which was 2.2 eV too low. Three more were stopped unfinished.", "properties": {"electron barrier": {"bar": "missed, with an error in a change of substrate of 0.63 eV, against a bar of 0.40 and 1.31 for predicting no change", "least_change_taken_as_resolved": "0.65 eV"}, "hole barrier": {"bar": "missed, with an error in a change of substrate of 0.80 eV, against a bar of 0.40 and 1.71 for predicting no change", "least_change_taken_as_resolved": "0.8 eV"}}, "failed": {"a barrier's change between two metals on one substrate": "an error of 0.44 eV, against a bar of 0.40 and 0.38 for predicting no change", "work of separation": "an error in a change of 1.04 J/m², against a bar of 0.45 and 0.54 for predicting no change"}}, "known_limit": "Against measurements of liquid metals on crystals with a gap, this method's works of separation did worse than predicting no change. They are those of ideal, clean faces, and can be many times the measured ones, above all on diamond, SiC and nitrides. Our DFT code often warns that a k-mesh, which is shifted off Γ, lacks the crystal's symmetry. For 107 bulk crystals with that warning, the HSE06 gaps were within 0.1 eV of VASP's. Its effect on the slabs is untested.", "warnings": ["Nothing tests how far the two crystals would react in time, or whether this interface could be grown. Other faces, endings or oxygen contents can give very different values."], "caution": "Some of these results are doubtful; see the notes after them.", "substrate": {"formula": "SnF3", "space_group": "Fm-3m", "lattice_lengths_A": [8.683, 8.683, 8.683], "face": "(110)", "cells_in_the_ending": 1, "outer_planes_before_relaxing": "F₂, Sn₂F₂ at 1.7 Å (the cut goes through a plane of F₄, and leaves it partly filled, with F₂)", "on_the_relaxed_bare_face": "each element's outermost atom lies at a depth of 0.0 Å for F and 0.8 Å for Sn", "hse06_gap_eV": 3.97, "r2scan_rvv10_gap_without_spin_orbit_coupling_eV": 3.2, "spin_orbit_coupling_included": true, "bare_ionisation_energy_eV": 8.08, "bare_electron_affinity_eV": 4.11}, "film": {"formula": "YAg", "space_group": "Pm-3m", "lattice_lengths_A": [3.61, 3.61, 3.61], "face": "(110)", "cells_in_the_ending": 1, "outer_planes_before_relaxing": "YAg, YAg at 2.6 Å", "on_the_relaxed_bare_face": "each element's outermost atom lies at a depth of 0.0 Å for Y and 0.3 Å for Ag", "note": "The lattice lengths are the unstrained crystal's, and the bare levels the strained film's.", "bare_work_function_eV": 3.45}, "fit": "3 cells of YAg(110) on 1 of SnF₃(110), with [1-11] along [1-10], in 53.3 Å² and 78 atoms; the film is strained by −1.8% and −1.8% in the plane and +1.7% along its normal", "values": {"electron_barrier_eV": 1.36, "hole_barrier_eV": 2.61, "work_of_separation_J_per_m2": 2.76, "shortest_distance_across_A": 2.12, "interface_dipole_eV": -2.02}, "standard_errors": {}, "definitions": {"electron_barrier_eV": "The substrate's conduction edge less the Fermi level.", "hole_barrier_eV": "The Fermi level less the substrate's valence edge.", "work_of_separation_J_per_m2": "The energy to part the interface into two relaxed slabs, with the film still strained.", "shortest_distance_across_A": "The shortest distance between an atom of the substrate and one of the film.", "interface_dipole_eV": "How far joining raises the film's levels against the substrate's, from where a common vacuum level puts them."}, "search": ["the learned potential PET-MAD, with D3's dispersion, relaxed 32 placings, and has a work of separation of 2.68 J/m² for this one", "SnF₃ ends, before relaxing and in one cell of its face, in F₂, Sn₂F₂ at 1.7 Å (the cut goes through a plane of F₄, and leaves it partly filled, with F₂)", "YAg ends, before relaxing and in one cell of its face, in YAg, YAg at 2.6 Å"], "other_endings": [], "bonding": "shortest distance across 2.12 Å (Y–F, the film's atom first); contacts within 1.17 times their covalent radii and 0.7 Å of both atoms' shortest: Y–F 13.1 per nm² at 2.12–2.21 Å, Ag–Sn 1.9 per nm² at 2.70 Å", "structure": {"cell_A": [[6.14, 0.0, 0.0], [0.0, 8.683, 0.0], [0.0, 0.0, 43.2]], "symbols": "F F Sn Sn F F F F F F Sn Sn F F F F F F Sn Sn F F F F F F Sn Sn F F F F F F Sn Sn F F F F F F Sn Sn F F F F Y Ag Y Ag Y Ag Y Ag Y Ag Y Ag Y Ag Y Ag Y Ag Y Ag Y Ag Y Ag Y Ag Y Ag Y Ag", "substrate_atoms": 48, "positions_from_the_learned_potential_A": [[1.59, 0.11, 7.2], [4.54, 0.1, 7.18], [3.07, 4.09, 8.1], [3.07, 8.51, 8.36], [3.08, 1.73, 8.99], [3.07, 6.51, 8.22], [4.72, 4.35, 9.28], [1.82, 4.38, 9.7], [4.55, 8.11, 9.84], [1.61, 8.11, 9.85], [0.0, 8.39, 11.08], [0.03, 4.06, 11.05], [6.14, 6.45, 11.31], [0.01, 1.58, 10.56], [1.4, 0.0, 12.47], [4.74, 0.0, 12.47], [1.67, 4.34, 12.73], [4.47, 4.34, 12.73], [3.07, 4.34, 14.13], [3.07, 0.0, 14.13], [3.07, 2.36, 14.13], [3.07, 6.32, 14.13], [4.47, 4.34, 15.54], [1.67, 4.34, 15.54], [4.74, 0.0, 15.8], [1.4, 0.0, 15.8], [0.0, 0.0, 17.2], [0.0, 4.34, 17.2], [0.0, 6.7, 17.2], [0.0, 1.98, 17.2], [1.4, 0.0, 18.61], [4.74, 0.0, 18.61], [1.67, 4.34, 18.87], [4.47, 4.34, 18.87], [3.1, 3.95, 20.2], [2.86, 8.67, 20.34], [3.03, 2.04, 19.61], [3.2, 5.77, 20.88], [4.79, 3.44, 21.23], [1.89, 3.53, 21.71], [4.26, 0.95, 21.97], [0.93, 0.95, 21.22], [5.89, 2.11, 22.49], [1.77, 6.23, 23.26], [2.06, 1.01, 24.17], [5.93, 5.3, 23.01], [4.01, 3.66, 23.95], [5.1, 7.65, 24.14], [0.55, 8.61, 36.02], [3.62, 8.61, 35.74], [2.59, 7.16, 33.36], [1.57, 1.38, 33.49], [0.55, 8.61, 30.79], [3.62, 8.61, 30.79], [2.61, 7.12, 28.32], [1.58, 1.33, 28.0], [0.57, 8.54, 25.29], [3.66, 8.55, 26.09], [2.59, 2.83, 36.02], [5.66, 2.83, 35.74], [4.64, 1.38, 33.36], [3.62, 4.27, 33.49], [2.6, 2.82, 30.79], [5.67, 2.82, 30.79], [4.64, 1.39, 28.32], [3.66, 4.3, 27.78], [2.56, 2.81, 25.29], [5.68, 2.63, 25.96], [4.64, 5.72, 36.02], [1.57, 5.72, 35.74], [0.55, 4.27, 33.36], [5.66, 7.17, 33.49], [4.64, 5.72, 30.79], [1.57, 5.72, 30.79], [0.56, 4.25, 28.2], [5.69, 7.1, 27.89], [4.81, 5.56, 24.83], [1.76, 5.73, 25.92]], "relaxed_positions_A": [[1.59, 0.11, 7.2], [4.54, 0.1, 7.18], [3.07, 4.09, 8.1], [3.07, 8.51, 8.36], [3.08, 1.73, 8.99], [3.07, 6.51, 8.22], [4.72, 4.35, 9.28], [1.82, 4.38, 9.7], [4.55, 8.11, 9.84], [1.61, 8.11, 9.85], [0.0, 8.39, 11.08], [0.03, 4.06, 11.05], [6.14, 6.45, 11.31], [0.01, 1.58, 10.56], [1.4, 0.0, 12.47], [4.74, 0.0, 12.47], [1.67, 4.34, 12.73], [4.47, 4.34, 12.73], [3.07, 4.34, 14.13], [3.07, 0.0, 14.13], [3.07, 2.36, 14.13], [3.07, 6.32, 14.13], [4.47, 4.34, 15.54], [1.67, 4.34, 15.54], [4.74, 0.0, 15.8], [1.4, 0.0, 15.8], [0.0, 0.0, 17.2], [0.0, 4.34, 17.2], [0.0, 6.7, 17.2], [0.0, 1.98, 17.2], [1.4, 0.0, 18.61], [4.74, 0.0, 18.61], [1.67, 4.34, 18.87], [4.47, 4.34, 18.87], [3.09, 3.93, 20.2], [2.86, 8.67, 20.32], [3.07, 2.03, 19.57], [3.16, 5.74, 20.89], [4.8, 3.45, 21.24], [1.88, 3.41, 21.66], [4.26, 0.94, 21.84], [0.89, 0.98, 21.03], [5.93, 2.07, 22.39], [2.09, 6.51, 23.49], [2.01, 1.25, 24.21], [6.36, 5.25, 23.14], [4.08, 3.64, 23.97], [5.17, 7.63, 24.14], [0.55, 8.61, 36.11], [3.62, 8.61, 35.84], [2.59, 7.16, 33.45], [1.57, 1.37, 33.58], [0.55, 8.61, 30.89], [3.62, 8.61, 30.89], [2.56, 7.15, 28.42], [1.59, 1.36, 28.09], [0.56, 8.68, 25.28], [3.62, 8.4, 26.13], [2.59, 2.82, 36.11], [5.66, 2.82, 35.84], [4.64, 1.37, 33.45], [3.62, 4.27, 33.58], [2.6, 2.82, 30.89], [5.67, 2.82, 30.89], [4.65, 1.36, 28.37], [3.64, 4.28, 28.08], [2.75, 2.83, 25.45], [5.81, 2.8, 26.11], [4.64, 5.72, 36.11], [1.57, 5.72, 35.84], [0.54, 4.26, 33.45], [5.66, 7.16, 33.58], [4.64, 5.71, 30.89], [1.57, 5.71, 30.89], [0.56, 4.29, 28.35], [5.67, 7.15, 27.98], [4.98, 5.52, 24.72], [1.84, 5.67, 26.04]], "largest_force_eV_per_A": 0.059}, "notes_on_the_results": {"warnings": ["SnF₃'s bare levels, and so the dipole, are those of its partly filled plane, and may be far from a real surface's. So may the line-up, where the crystals hardly bond.", "The joined cell has rearranged, moving an atom of F in SnF₃ by 3.9 Å, and another search could end elsewhere.", "The crystals have begun to react or mix, and the values include that. These atoms have lost at least half of their shortest bonds to their own crystal, and are bonded to the other: 1 Sn of SnF₃ (from F to Ag) and 2 F of SnF₃ (from Sn to Y).", "Alone, the slab of SnF₃ has rearranged, moving an atom of F by 1.8 Å. Its bare levels are that slab's, and the work is measured against it."]}, "run_times": ["structure search with the learned potential PET-MAD and D3 (78 atoms): 351 s on 16 vCPUs (AMD EPYC).", "r²SCAN+rVV10 potentials and edges of a bulk crystal in our DFT code (8 atoms): 5 s on 16 vCPUs (AMD EPYC).", "HSE06 band edges of a bulk crystal in our DFT code (8 atoms): 7 s on 16 vCPUs (AMD EPYC).", "r²SCAN+rVV10 relaxation of a slab in our DFT code, 3 runs (30 to 78 atoms): 35 to 630 s each on 16 vCPUs (AMD EPYC, Intel Xeon).", "r²SCAN+rVV10 single point of a slab in our DFT code, 3 runs (30 to 78 atoms): 27 to 113 s each on 16 vCPUs (AMD EPYC)."]}